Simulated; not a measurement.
{"formula": "Na10CaSi12", "space_group": "I-43m", "property": "effective masses", "method": {"name": "r²SCAN without spin–orbit coupling or phonons, as the bare bands' conductivity masses, averaged over each edge's carriers at 300 K", "program": "The DFT code and BoltzTraP2 26.3.1", "known_error": "In our tests against HSE06 with spin–orbit coupling, r²SCAN's mean masses were 8% off for the electrons of 12 semiconductors and 13% off for the holes of nine, which were mostly too light."}, "notes": ["The distance to the next band is the least at one k-point, among the states within 0.1 eV of the edge.", "Coordinates of k are in the reciprocal axes of the conventional cell.", "The remaining notes are on the crystal's structure and ground state.", "The gap in r²SCAN is typically 20 to 30% too narrow, by our tests."], "values": {"electron_mass_mₑ": 0.64, "electron_density_of_states_mass_mₑ": 2.2, "effective_density_of_conduction_states_at_300_K_per_cm3": 8.4e+19, "conduction_bottom_at": "N", "distance_to_the_next_conduction_band_eV": 0.38, "hole_mass_mₑ": 1.8, "hole_density_of_states_mass_mₑ": 4.4, "effective_density_of_valence_states_at_300_K_per_cm3": 2.3e+20, "valence_top_at": "near k = (0.13, 0, 0)", "distance_to_the_next_valence_band_eV": 0.0}, "structure": {"cell": {"a": 10.14}, "sites": [["Na", "8c", 0.2007, 0.2007, 0.2007], ["Na", "12d", 0.25, 0.5, 0], ["Ca", "2a", 0, 0, 0], ["Si", "24g", 0.0851, 0.0851, 0.7396]], "relaxed_in": "r²SCAN", "starting_structure": "a guess, made by putting other elements into another crystal's structure, and relaxing or resizing it with learned potentials"}, "ground_state": {"method": "r²SCAN", "program": "dft", "energy_above_hull_meV_per_atom": 12, "magnetic_order": "none"}, "run_times": {"this_property": ["r²SCAN single point with band energies (23 atoms, 3×3×3 k-mesh, bands at 10 k-points): 22 s on 4 vCPUs (Intel Xeon).", "r²SCAN single point with band energies, 5 runs (23 atoms, 3×3×3 k-mesh): from 21 s (bands at 177 k-points) to 2.0 min (bands at 320 k-points) on 16 vCPUs (Intel Xeon), summing to 4.3 min.", "BoltzTraP2, band interpolation and Boltzmann transport (23 atoms, 11 bands, 376 irreducible k-points): 9 s on 4 vCPUs (AMD EPYC).", "Together these used 71 vCPU-minutes."]}}